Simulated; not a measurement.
{"series": "The 180° wall on (10-10), the zigzag inversion boundary IDB*, in AlN alloyed with Zn and Ti in the ratio 1:1, in arrangement 1", "what_changes": "the share of its Al that is replaced", "about": "These values are gathered from the members' own records, and the series may have further members that aren't given here. A pair of members is compared in the methods that have both. The methods disagree on it if two put it in opposite orders, each by more than any stated margin, and it's otherwise too close to tell if one is within that margin. Signs are counted likewise. A percentage is null where the mean size is within the margin. Agreement between methods doesn't show that they're right.", "quantities": [{"quantity": "the wall's energy, in mJ/m²", "methods_and_checks": ["Plane-wave PAW DFT at 0 K in the DFT code. The structures are r²SCAN+rVV10's, and the other methods are single points on those, scaled to their own lattices. No directly measured wall energy was found to check these against."], "members": [{"member": "7.4%", "r²SCAN+rVV10": 237.0, "r²SCAN": 225.0, "PBEsol": 231.0, "LDA": 243.0, "HSE06": 227.0}, {"member": "16.7%", "r²SCAN+rVV10": 235.0, "r²SCAN": 224.0, "PBEsol": 226.0, "LDA": 238.0, "HSE06": 223.0}, {"member": "25.9%", "r²SCAN+rVV10": 200.0, "r²SCAN": 189.0, "PBEsol": 189.0, "LDA": 202.0, "HSE06": 186.0}, {"member": "33.3%", "r²SCAN+rVV10": 206.0, "r²SCAN": 196.0, "PBEsol": 195.0, "LDA": 206.0, "HSE06": 191.0}, {"member": "42.6%", "r²SCAN+rVV10": 214.0, "r²SCAN": 204.0, "PBEsol": 200.0, "LDA": 212.0, "HSE06": 198.0}, {"member": "50.0%", "r²SCAN+rVV10": 188.0, "r²SCAN": 178.0, "PBEsol": 175.0, "LDA": 186.0, "HSE06": 171.0}], "agreement": {"margin": 10.0, "all methods": {"on_each_member's_sign": {"agree": 6, "disagree": 0}, "on_each_pair's_order": {"agree": 11, "disagree": 0, "too_close_to_tell": 4}}, "r²SCAN against r²SCAN+rVV10": {"on_each_member's_sign": {"agree": 6, "disagree": 0}, "on_each_pair's_order": {"agree": 12, "disagree": 0, "too_close_to_tell": 3}, "mean_difference": -10.7, "mean_absolute_difference_as_percent_of_the_mean_size": 5.0, "mean_absolute_difference_in_changes_between_members_as_percent_of_their_mean_size": 3.9}, "PBEsol against r²SCAN+rVV10": {"on_each_member's_sign": {"agree": 6, "disagree": 0}, "on_each_pair's_order": {"agree": 12, "disagree": 0, "too_close_to_tell": 3}, "mean_difference": -10.7, "mean_absolute_difference_as_percent_of_the_mean_size": 5.0, "mean_absolute_difference_in_changes_between_members_as_percent_of_their_mean_size": 14.5}, "LDA against r²SCAN+rVV10": {"on_each_member's_sign": {"agree": 6, "disagree": 0}, "on_each_pair's_order": {"agree": 11, "disagree": 0, "too_close_to_tell": 4}, "mean_difference": 1.17, "mean_absolute_difference_as_percent_of_the_mean_size": 1.2, "mean_absolute_difference_in_changes_between_members_as_percent_of_their_mean_size": 15.9}, "HSE06 against r²SCAN+rVV10": {"on_each_member's_sign": {"agree": 6, "disagree": 0}, "on_each_pair's_order": {"agree": 12, "disagree": 0, "too_close_to_tell": 3}, "mean_difference": -14.0, "mean_absolute_difference_as_percent_of_the_mean_size": 6.6, "mean_absolute_difference_in_changes_between_members_as_percent_of_their_mean_size": 13.4}}}, {"quantity": "the mean barrier to one step of the wall, in mJ/m²", "methods_and_checks": ["Plane-wave PAW DFT at 0 K in the DFT code. The structures are r²SCAN+rVV10's, and the other methods are single points on those, scaled to their own lattices. These barriers are for a periodic cell, and none has been checked against a measurement. In AlN eight defects' effects on one changed by 100% of their mean size, on average, in a cell of twice the area. The wall was held flat, so that all the rows of atoms in one plane reverse together. A wall that moves row by row meets lower barriers."], "members": [{"member": "7.4%", "r²SCAN+rVV10": 490.0, "r²SCAN": 489.0, "PBEsol": 450.0, "LDA": 473.0, "HSE06": 485.0}, {"member": "16.7%", "r²SCAN+rVV10": 395.0, "r²SCAN": 393.0, "PBEsol": 361.0, "LDA": 378.0, "HSE06": 390.0}, {"member": "25.9%", "r²SCAN+rVV10": 387.0, "r²SCAN": 387.0, "PBEsol": 354.0, "LDA": 369.0, "HSE06": 387.0}, {"member": "33.3%", "r²SCAN+rVV10": 382.0, "r²SCAN": 382.0, "PBEsol": 345.0, "LDA": 359.0, "HSE06": 383.0}, {"member": "42.6%", "note": "Band 1 didn't fully converge, and the largest force at its top is 0.05 eV/Å.", "r²SCAN+rVV10": 327.0, "r²SCAN": 327.0, "PBEsol": 294.0, "LDA": 306.0, "HSE06": 326.0}, {"member": "50.0%", "r²SCAN+rVV10": 308.0, "r²SCAN": 307.0, "PBEsol": 273.0, "LDA": 284.0, "HSE06": 305.0}], "agreement": {"margin": 10.0, "all methods": {"on_each_member's_sign": {"agree": 6, "disagree": 0}, "on_each_pair's_order": {"agree": 12, "disagree": 0, "too_close_to_tell": 3}}, "r²SCAN against r²SCAN+rVV10": {"on_each_member's_sign": {"agree": 6, "disagree": 0}, "on_each_pair's_order": {"agree": 13, "disagree": 0, "too_close_to_tell": 2}, "mean_difference": -0.667, "mean_absolute_difference_as_percent_of_the_mean_size": 0.2, "mean_absolute_difference_in_changes_between_members_as_percent_of_their_mean_size": 1.3}, "PBEsol against r²SCAN+rVV10": {"on_each_member's_sign": {"agree": 6, "disagree": 0}, "on_each_pair's_order": {"agree": 13, "disagree": 0, "too_close_to_tell": 2}, "mean_difference": -35.3, "mean_absolute_difference_as_percent_of_the_mean_size": 9.3, "mean_absolute_difference_in_changes_between_members_as_percent_of_their_mean_size": 4.3}, "LDA against r²SCAN+rVV10": {"on_each_member's_sign": {"agree": 6, "disagree": 0}, "on_each_pair's_order": {"agree": 13, "disagree": 0, "too_close_to_tell": 2}, "mean_difference": -20.0, "mean_absolute_difference_as_percent_of_the_mean_size": 5.2, "mean_absolute_difference_in_changes_between_members_as_percent_of_their_mean_size": 5.0}, "HSE06 against r²SCAN+rVV10": {"on_each_member's_sign": {"agree": 6, "disagree": 0}, "on_each_pair's_order": {"agree": 12, "disagree": 0, "too_close_to_tell": 3}, "mean_difference": -2.17, "mean_absolute_difference_as_percent_of_the_mean_size": 0.7, "mean_absolute_difference_in_changes_between_members_as_percent_of_their_mean_size": 4.2}}}]}